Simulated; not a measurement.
{"series": "The (001) films of TiSi2 (C54), with N on the upper face", "what_changes": "the thickness", "about": "These values are gathered from the members' own records, and the series may have further members that aren't given here. A pair of members is compared in the methods that have both. The methods disagree on it if two put it in opposite orders, each by more than any stated margin, and it's otherwise too close to tell if one is within that margin. Signs are counted likewise. A percentage is null where the mean size is within the margin. Agreement between methods doesn't show that they're right.", "quantities": [{"quantity": "the ballistic conductance per area along [1-10], in 1/(fΩ m²)", "methods_and_checks": ["Plane-wave DFT in VASP, for perfect, free-standing cuts through the crystal, relaxed in r²SCAN, and scaled to each other method's lattice. The cover has one atom in each repeat of the bare film, or 5.1 per nm². It's perfectly ordered, so it changes the bands but scatters nothing. Its atoms lie 4.8 Å apart, in rows that are 4.1 Å apart and run at 0° to [1-10] and 60° to [100]. Sizes are nominal. The ballistic conductance counts the open channels at 300 K, and isn't a resistivity. It hasn't been checked against measurements."], "members": [{"member": "0.64 nm, of Ti3NSi6", "r²SCAN": 0.279, "PBEsol": 0.295, "RPBE": 0.288}, {"member": "1.07 nm, of Ti5NSi10", "note": "Of the bare film. It has moments in r²SCAN, unlike the bulk in these runs. r²SCAN tends to overestimate a metal's moments, so they may be too large or spurious. Of the bare film. The methods differ by over half on the largest moment, which is part of their spread.", "r²SCAN": 0.341, "PBEsol": 0.331, "RPBE": 0.346}, {"member": "1.70 nm, of Ti8NSi16", "note": "It has moments in r²SCAN, unlike the bulk in these runs. r²SCAN tends to overestimate a metal's moments, so they may be too large or spurious. The methods differ by over half on the largest moment, which is part of their spread.", "r²SCAN": 0.424, "PBEsol": 0.442, "RPBE": 0.444}, {"member": "2.98 nm, of Ti14NSi28", "note": "It has moments in r²SCAN, unlike the bulk in these runs. r²SCAN tends to overestimate a metal's moments, so they may be too large or spurious. The methods differ by over half on the largest moment, which is part of their spread.", "r²SCAN": 0.474, "PBEsol": 0.477, "RPBE": 0.469}], "agreement": {"margin": 0.02, "all methods": {"on_each_member's_sign": {"agree": 4, "disagree": 0}, "on_each_pair's_order": {"agree": 6, "disagree": 0}}, "PBEsol against r²SCAN": {"on_each_member's_sign": {"agree": 4, "disagree": 0}, "on_each_pair's_order": {"agree": 6, "disagree": 0}, "mean_difference": 0.00675, "mean_absolute_difference_as_percent_of_the_mean_size": 3.1, "mean_absolute_difference_in_changes_between_members_as_percent_of_their_mean_size": 14.5}, "RPBE against r²SCAN": {"on_each_member's_sign": {"agree": 4, "disagree": 0}, "on_each_pair's_order": {"agree": 6, "disagree": 0}, "mean_difference": 0.00725, "mean_absolute_difference_as_percent_of_the_mean_size": 2.6, "mean_absolute_difference_in_changes_between_members_as_percent_of_their_mean_size": 11.8}}}, {"quantity": "the ballistic conductance per area along [100], in 1/(fΩ m²)", "methods_and_checks": ["Plane-wave DFT in VASP, for perfect, free-standing cuts through the crystal, relaxed in r²SCAN, and scaled to each other method's lattice. The cover has one atom in each repeat of the bare film, or 5.1 per nm². It's perfectly ordered, so it changes the bands but scatters nothing. Its atoms lie 4.8 Å apart, in rows that are 4.1 Å apart and run at 0° to [1-10] and 60° to [100]. Sizes are nominal. The ballistic conductance counts the open channels at 300 K, and isn't a resistivity. It hasn't been checked against measurements."], "members": [{"member": "0.64 nm, of Ti3NSi6", "r²SCAN": 0.366, "PBEsol": 0.397, "RPBE": 0.367}, {"member": "1.07 nm, of Ti5NSi10", "note": "Of the bare film. It has moments in r²SCAN, unlike the bulk in these runs. r²SCAN tends to overestimate a metal's moments, so they may be too large or spurious. Of the bare film. The methods differ by over half on the largest moment, which is part of their spread.", "r²SCAN": 0.415, "PBEsol": 0.412, "RPBE": 0.418}, {"member": "1.70 nm, of Ti8NSi16", "note": "It has moments in r²SCAN, unlike the bulk in these runs. r²SCAN tends to overestimate a metal's moments, so they may be too large or spurious. The methods differ by over half on the largest moment, which is part of their spread.", "r²SCAN": 0.454, "PBEsol": 0.484, "RPBE": 0.486}, {"member": "2.98 nm, of Ti14NSi28", "note": "It has moments in r²SCAN, unlike the bulk in these runs. r²SCAN tends to overestimate a metal's moments, so they may be too large or spurious. The methods differ by over half on the largest moment, which is part of their spread.", "r²SCAN": 0.524, "PBEsol": 0.542, "RPBE": 0.534}], "agreement": {"margin": 0.02, "all methods": {"on_each_member's_sign": {"agree": 4, "disagree": 0}, "on_each_pair's_order": {"agree": 5, "disagree": 0, "too_close_to_tell": 1}}, "PBEsol against r²SCAN": {"on_each_member's_sign": {"agree": 4, "disagree": 0}, "on_each_pair's_order": {"agree": 5, "disagree": 0, "too_close_to_tell": 1}, "mean_difference": 0.019, "mean_absolute_difference_as_percent_of_the_mean_size": 4.7, "mean_absolute_difference_in_changes_between_members_as_percent_of_their_mean_size": 22.2}, "RPBE against r²SCAN": {"on_each_member's_sign": {"agree": 4, "disagree": 0}, "on_each_pair's_order": {"agree": 6, "disagree": 0}, "mean_difference": 0.0115, "mean_absolute_difference_as_percent_of_the_mean_size": 2.6, "mean_absolute_difference_in_changes_between_members_as_percent_of_their_mean_size": 19.5}}}, {"quantity": "the adsorption energy over half a molecule, in eV", "methods_and_checks": ["Plane-wave DFT in VASP, for perfect, free-standing cuts through the crystal, relaxed in r²SCAN, and scaled to each other method's lattice. The cover has one atom in each repeat of the bare film, or 5.1 per nm². It's perfectly ordered, so it changes the bands but scatters nothing. Its atoms lie 4.8 Å apart, in rows that are 4.1 Å apart and run at 0° to [1-10] and 60° to [100]. Sizes are nominal. The ballistic conductance counts the open channels at 300 K, and isn't a resistivity. It hasn't been checked against measurements."], "members": [{"member": "0.64 nm, of Ti3NSi6", "r²SCAN": -1.65, "PBEsol": -1.57, "RPBE": -1.1}, {"member": "1.07 nm, of Ti5NSi10", "note": "Of the bare film. It has moments in r²SCAN, unlike the bulk in these runs. r²SCAN tends to overestimate a metal's moments, so they may be too large or spurious. Of the bare film. The methods differ by over half on the largest moment, which is part of their spread.", "r²SCAN": -1.55, "PBEsol": -1.5, "RPBE": -1.04}, {"member": "1.70 nm, of Ti8NSi16", "note": "It has moments in r²SCAN, unlike the bulk in these runs. r²SCAN tends to overestimate a metal's moments, so they may be too large or spurious. The methods differ by over half on the largest moment, which is part of their spread.", "r²SCAN": -1.57, "PBEsol": -1.47, "RPBE": -1.03}, {"member": "2.98 nm, of Ti14NSi28", "note": "It has moments in r²SCAN, unlike the bulk in these runs. r²SCAN tends to overestimate a metal's moments, so they may be too large or spurious. The methods differ by over half on the largest moment, which is part of their spread.", "r²SCAN": -1.56, "PBEsol": -1.47, "RPBE": -1.03}], "agreement": {"margin": 0.03, "all methods": {"on_each_member's_sign": {"agree": 4, "disagree": 0}, "on_each_pair's_order": {"agree": 3, "disagree": 0, "too_close_to_tell": 3}}, "PBEsol against r²SCAN": {"on_each_member's_sign": {"agree": 4, "disagree": 0}, "on_each_pair's_order": {"agree": 3, "disagree": 0, "too_close_to_tell": 3}, "mean_difference": 0.08, "mean_absolute_difference_as_percent_of_the_mean_size": 5.1, "mean_absolute_difference_in_changes_between_members_as_percent_of_their_mean_size": 51.6}, "RPBE against r²SCAN": {"on_each_member's_sign": {"agree": 4, "disagree": 0}, "on_each_pair's_order": {"agree": 3, "disagree": 0, "too_close_to_tell": 3}, "mean_difference": 0.532, "mean_absolute_difference_as_percent_of_the_mean_size": 33.6, "mean_absolute_difference_in_changes_between_members_as_percent_of_their_mean_size": 41.9}}}]}